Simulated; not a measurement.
{"series": "The wires of TiSi (FeB type) along [100]", "what_changes": "the diameter, and with it the cross-section's shape and any surplus element", "about": "These values are gathered from the members' own records, and the series may have further members that aren't given here. A pair of members is compared in the methods that have both. The methods disagree on it if two put it in opposite orders, each by more than any stated margin, and it's otherwise too close to tell if one is within that margin. Signs are counted likewise. A percentage is null where the mean size is within the margin. Agreement between methods doesn't show that they're right.", "quantities": [{"quantity": "the ballistic conductance per area along [100], in 1/(fΩ m²)", "methods_and_checks": ["Plane-wave DFT in VASP, for perfect, free-standing cuts through the crystal, relaxed in r²SCAN in their shortest repeat, and scaled to each other method's lattice. Sizes are nominal. The ballistic conductance counts the open channels at 300 K, and isn't a resistivity. It hasn't been checked against measurements."], "members": [{"member": "0.42 nm, of Ti3Si3", "note": "An atom moved by 0.8 Å from the ideal cut, so this has partly rebuilt itself, and may no longer have the named faces or the crystal's packing. It has moments in r²SCAN, unlike the bulk in these runs. r²SCAN tends to overestimate a metal's moments, so they may be too large or spurious. In r²SCAN, PBEsol and RPBE it has a gap, so only thermal carriers conduct, and their number is very unsure, as these functionals usually underestimate gaps. The work function is then counted from within that gap.", "r²SCAN": 0.0014, "PBEsol": 0.0157, "RPBE": 0.0038}, {"member": "0.59 nm, of Ti6Si6", "note": "An atom moved by 1.5 Å from the ideal cut, so this has partly rebuilt itself, and may no longer have the named faces or the crystal's packing. It has moments in r²SCAN, unlike the bulk in these runs. r²SCAN tends to overestimate a metal's moments, so they may be too large or spurious. In r²SCAN, PBEsol and RPBE it has a gap, so only thermal carriers conduct, and their number is very unsure, as these functionals usually underestimate gaps. The work function is then counted from within that gap.", "r²SCAN": 0.0006, "PBEsol": 0.111, "RPBE": 0.0298}, {"member": "0.76 nm, of Ti10Si10", "note": "It has moments in r²SCAN, unlike the bulk in these runs. r²SCAN tends to overestimate a metal's moments, so they may be too large or spurious. The methods differ by over half on the largest moment, which is part of their spread. In PBEsol it has a gap, so only thermal carriers conduct, and their number is very unsure, as these functionals usually underestimate gaps. The work function is then counted from within that gap.", "r²SCAN": 0.31, "PBEsol": 0.114, "RPBE": 0.31}, {"member": "1.02 nm, of Ti18Si18", "note": "It has moments in r²SCAN, unlike the bulk in these runs. r²SCAN tends to overestimate a metal's moments, so they may be too large or spurious. The methods differ by over half on the largest moment, which is part of their spread.", "r²SCAN": 0.152, "PBEsol": 0.156, "RPBE": 0.149}], "agreement": {"margin": 0.007, "all methods": {"on_each_member's_sign": {"agree": 2, "disagree": 0, "too_close_to_tell": 2}, "on_each_pair's_order": {"agree": 3, "disagree": 1, "too_close_to_tell": 2}}, "PBEsol against r²SCAN": {"on_each_member's_sign": {"agree": 2, "disagree": 0, "too_close_to_tell": 2}, "on_each_pair's_order": {"agree": 3, "disagree": 1, "too_close_to_tell": 2}, "mean_difference": -0.0168, "mean_absolute_difference_as_percent_of_the_mean_size": 70.0, "mean_absolute_difference_in_changes_between_members_as_percent_of_their_mean_size": 86.2}, "RPBE against r²SCAN": {"on_each_member's_sign": {"agree": 2, "disagree": 0, "too_close_to_tell": 2}, "on_each_pair's_order": {"agree": 5, "disagree": 0, "too_close_to_tell": 1}, "mean_difference": 0.00715, "mean_absolute_difference_as_percent_of_the_mean_size": 7.5, "mean_absolute_difference_in_changes_between_members_as_percent_of_their_mean_size": 9.2}}}, {"quantity": "the excess energy over the bulk and any surplus element, for the nominal surface, in J/m²", "methods_and_checks": ["Plane-wave DFT in VASP, for perfect, free-standing cuts through the crystal, relaxed in r²SCAN in their shortest repeat, and scaled to each other method's lattice. Sizes are nominal. The ballistic conductance counts the open channels at 300 K, and isn't a resistivity. It hasn't been checked against measurements."], "members": [{"member": "0.42 nm, of Ti3Si3", "note": "An atom moved by 0.8 Å from the ideal cut, so this has partly rebuilt itself, and may no longer have the named faces or the crystal's packing. It has moments in r²SCAN, unlike the bulk in these runs. r²SCAN tends to overestimate a metal's moments, so they may be too large or spurious. In r²SCAN, PBEsol and RPBE it has a gap, so only thermal carriers conduct, and their number is very unsure, as these functionals usually underestimate gaps. The work function is then counted from within that gap.", "r²SCAN": 2.35, "PBEsol": 2.55, "RPBE": 2.04}, {"member": "0.59 nm, of Ti6Si6", "note": "An atom moved by 1.5 Å from the ideal cut, so this has partly rebuilt itself, and may no longer have the named faces or the crystal's packing. It has moments in r²SCAN, unlike the bulk in these runs. r²SCAN tends to overestimate a metal's moments, so they may be too large or spurious. In r²SCAN, PBEsol and RPBE it has a gap, so only thermal carriers conduct, and their number is very unsure, as these functionals usually underestimate gaps. The work function is then counted from within that gap.", "r²SCAN": 2.18, "PBEsol": 2.38, "RPBE": 1.9}, {"member": "0.76 nm, of Ti10Si10", "note": "It has moments in r²SCAN, unlike the bulk in these runs. r²SCAN tends to overestimate a metal's moments, so they may be too large or spurious. The methods differ by over half on the largest moment, which is part of their spread. In PBEsol it has a gap, so only thermal carriers conduct, and their number is very unsure, as these functionals usually underestimate gaps. The work function is then counted from within that gap.", "r²SCAN": 2.26, "PBEsol": 2.42, "RPBE": 1.95}, {"member": "1.02 nm, of Ti18Si18", "note": "It has moments in r²SCAN, unlike the bulk in these runs. r²SCAN tends to overestimate a metal's moments, so they may be too large or spurious. The methods differ by over half on the largest moment, which is part of their spread.", "r²SCAN": 2.21, "PBEsol": 2.38, "RPBE": 1.9}], "agreement": {"margin": 0.03, "all methods": {"on_each_member's_sign": {"agree": 4, "disagree": 0}, "on_each_pair's_order": {"agree": 5, "disagree": 0, "too_close_to_tell": 1}}, "PBEsol against r²SCAN": {"on_each_member's_sign": {"agree": 4, "disagree": 0}, "on_each_pair's_order": {"agree": 5, "disagree": 0, "too_close_to_tell": 1}, "mean_difference": 0.182, "mean_absolute_difference_as_percent_of_the_mean_size": 8.1, "mean_absolute_difference_in_changes_between_members_as_percent_of_their_mean_size": 26.8}, "RPBE against r²SCAN": {"on_each_member's_sign": {"agree": 4, "disagree": 0}, "on_each_pair's_order": {"agree": 5, "disagree": 0, "too_close_to_tell": 1}, "mean_difference": -0.303, "mean_absolute_difference_as_percent_of_the_mean_size": 13.4, "mean_absolute_difference_in_changes_between_members_as_percent_of_their_mean_size": 16.1}}}]}